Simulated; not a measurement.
{"formula": "Sr2SiTe2S2", "space_group": "P2_1/m", "property": "effective masses", "method": {"name": "r²SCAN+rVV10 without spin–orbit coupling or phonons, as the bare bands' conductivity masses, averaged over each edge's carriers at 300 K", "program": "The DFT code and BoltzTraP2 26.3.1", "known_error": "In our tests against HSE06 with spin–orbit coupling, r²SCAN's mean masses were 8% off for the electrons of 12 semiconductors and 13% off for the holes of nine, which were mostly too light."}, "notes": ["A carrier's mass is the harmonic mean over directions.", "The distance to the next band is the least at one k-point, among the states within 0.1 eV of the edge.", "Spin–orbit coupling on its heavy atoms can change the masses markedly.", "Coordinates of k are in the reciprocal axes of the conventional cell.", "The remaining notes are on the crystal's structure and ground state.", "The gap in r²SCAN+rVV10 is typically 20 to 30% too narrow, by our tests."], "structure": {"cell": {"a": 7.127, "b": 6.79, "c": 8.57, "beta": 107.42}, "sites": [["Sr", "2e", 0.2045, 0.25, 0.05], ["Sr", "2e", 0.217, 0.25, 0.5551], ["Si", "2e", 0.7834, 0.25, 0.6945], ["Te", "2e", 0.6057, 0.25, 0.9052], ["Te", "2e", 0.6044, 0.25, 0.3969], ["S", "4f", 0.0197, 0.5058, 0.2555]], "relaxed_in": "r²SCAN+rVV10", "starting_structure": "a guess, made by putting other elements into another crystal's structure, and relaxing or resizing it with learned potentials"}, "values": {"electron_mass_mₑ": 0.39, "electron_masses_by_direction_mₑ": {"along c": 0.18, "normal to the bc plane": 0.92, "along b": 1.0}, "electron_density_of_states_mass_mₑ": 0.54, "effective_density_of_conduction_states_at_300_K_per_cm3": 9.9e+18, "conduction_bottom_at": "zone-boundary point k = (0.5, 0, 0)", "distance_to_the_next_conduction_band_eV": 0.43, "hole_mass_mₑ": 0.56, "hole_masses_by_direction_mₑ": {"along b": 0.31, "along c": 0.85, "normal to the bc plane": 1.0}, "hole_density_of_states_mass_mₑ": 0.61, "effective_density_of_valence_states_at_300_K_per_cm3": 1.2e+19, "valence_top_at": "Γ", "distance_to_the_next_valence_band_eV": 0.62}, "ground_state": {"method": "r²SCAN+rVV10", "program": "dft", "energy_above_hull_meV_per_atom": 0, "magnetic_order": "none"}, "run_times": {"this_property": ["r²SCAN+rVV10 single point with band energies, 6 runs (14 atoms, 24 k-points): from 9 s (bands at 44 k-points) to 22 s (bands at 320 k-points) on 16 vCPUs (AMD EPYC), summing to 1.8 min.", "BoltzTraP2, band interpolation and Boltzmann transport (14 atoms, 3 bands, 732 irreducible k-points): 20 s on 4 vCPUs (AMD EPYC).", "Together these used 30 vCPU-minutes."]}}